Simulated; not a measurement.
{"formula": "Y2SeF4", "space_group": "R-3m", "property": "effective masses", "method": {"name": "r²SCAN without spin–orbit coupling or phonons, as the bare bands' conductivity masses, averaged over each edge's carriers at 300 K", "program": "The DFT code and BoltzTraP2 26.3.1", "known_error": "In our tests against HSE06 with spin–orbit coupling, r²SCAN's mean masses were 8% off for the electrons of 12 semiconductors and 13% off for the holes of nine, which were mostly too light."}, "notes": ["A carrier's mass is the harmonic mean over directions.", "The distance to the next band is the least at one k-point, among the states within 0.1 eV of the edge.", "Spin–orbit coupling splits a degenerate valence top, and can make the holes' density-of-states mass lighter.", "Values are capped at 50 mₑ. A heavier mass is only rough, and the interpolation's noise can make it far too light.", "Coordinates of k are in the reciprocal axes of the conventional cell.", "The remaining notes are on the crystal's structure and ground state.", "The gap of a halide in r²SCAN is typically 25 to 35% too narrow, by our tests."], "values": {"electron_mass_mₑ": 0.56, "electron_masses_by_direction_mₑ": {"in the ab plane": 0.58, "along c": 0.52}, "electron_density_of_states_mass_mₑ": 0.53, "effective_density_of_conduction_states_at_300_K_per_cm3": 9.7e+18, "conduction_bottom_at": "zone-boundary point k = (0, 0, 1.5)", "distance_to_the_next_conduction_band_eV": 0.26, "hole_mass_mₑ": 1.1, "hole_masses_by_direction_mₑ": {"in the ab plane": 0.74, "along c": "over 50"}, "hole_density_of_states_mass_mₑ": 4.1, "effective_density_of_valence_states_at_300_K_per_cm3": 2.1e+20, "valence_top_at": "zone-boundary point k = (0, 0, 1.5)", "distance_to_the_next_valence_band_eV": 0.0}, "structure": {"cell": {"a": 3.949, "c": 22.262}, "sites": [["Y", "6c", 0, 0, 0.2418], ["Se", "3a", 0, 0, 0], ["F", "6c", 0, 0, 0.1401], ["F", "6c", 0, 0, 0.4315]], "relaxed_in": "r²SCAN", "starting_structure": "a guess, made by putting other elements into another crystal's structure, and relaxing or resizing it with learned potentials"}, "ground_state": {"method": "r²SCAN", "program": "dft", "energy_above_hull_meV_per_atom": 22, "magnetic_order": "none"}, "notes_on_the_results": {"notes": ["Holes, whose edge lies at the zone-boundary point k = (0, 0, 1.5): 0.74 mₑ in the ab plane and 5500 along c, with a harmonic mean of 1.10. Their density-of-states mass, with all bands and valleys, is 4.10 mₑ. Two bands meet at the edge, to within 5 meV."]}, "run_times": {"this_property": ["r²SCAN single point with band energies, 7 runs (7 atoms, 100 k-points): from 4 s (bands at 1 k-point) to 12 s (bands at 320 k-points) on 4 vCPUs (AMD EPYC), summing to 67 s.", "BoltzTraP2, band interpolation and Boltzmann transport (7 atoms, 5 bands, 566 irreducible k-points): 36 s on 4 vCPUs (AMD EPYC).", "Together these used 6.9 vCPU-minutes."]}}